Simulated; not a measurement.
{"series": "Adsorption of NH3 on β-Si₃N₄(0001), beyond DFT", "what_changes": "how the surface is ended", "about": "These values are gathered from the members' own records, and the series may have further members that aren't given here. A pair of members is compared in the methods that have both. The methods disagree on it if two put it in opposite orders, each by more than any stated margin, and it's otherwise too close to tell if one is within that margin. Signs are counted likewise. A percentage is null where the mean size is within the margin. Agreement between methods doesn't show that they're right.", "quantities": [{"quantity": "adsorption energy, in eV", "methods_and_checks": ["Plane-wave PAW DFT, with one adsorbate in a periodic slab's cell. A learned potential proposed the poses, r²SCAN+rVV10 relaxed the best, and the other functionals took its lowest structure, which they relaxed again on metals and left as it was elsewhere, so another form may be lower in them. Each value is for the lowest structure found in which the adsorbate stays whole, counted from the clean slab and the free adsorbate, and is negative for binding. A member that reacted in every start, or in effect in its lowest structure, is missing. Reactions weren't searched for and no barrier was calculated, so a member with no remark on a lower product may be only metastable too. Members can also differ in their cell, as each one's coverage shows, and unlike surfaces in their slab's thickness and in how fully they're ended. The methods beyond DFT are single points on r²SCAN+rVV10's structures. The RPA takes the whole slab and PBEsol's orbitals, and rSE adds renormalised single excitations. A CCSD(T)-corrected value is RPA+rSE's on the slab, or failing that r²SCAN+rVV10's, plus CCSD(T)'s difference from it on a capped cluster."], "members": [{"member": "bare β-Si₃N₄(0001)", "note": "0.7 per nm²; N bonded to the surface's Si at 1.84 Å, hydrogen-bonded; counted from a metastable form of the clean slab; in r²SCAN+rVV10 its class is unchecked against measurements; in CCSD(T) its class is unchecked against measurements", "CCSD(T)-corrected": -2.89, "RPA+rSE": -2.75, "RPA": -2.72, "r²SCAN+rVV10": -2.92, "rev-vdW-DF2": -2.72, "RPBE-D3": -2.55, "HSE06-D3": -2.97, "ωB97M-V": -2.88}, {"member": "β-Si₃N₄(0001) with 6.0 Cl and 6.0 NH per nm²", "note": "0.7 per nm²; no bond to the surface; in r²SCAN+rVV10 its class is unchecked against measurements; in CCSD(T) its class is unchecked against measurements", "CCSD(T)-corrected": -0.17, "RPA+rSE": -0.17, "RPA": -0.14, "r²SCAN+rVV10": -0.19, "rev-vdW-DF2": -0.16, "RPBE-D3": -0.16, "HSE06-D3": -0.18, "ωB97M-V": -0.19}, {"member": "β-Si₃N₄(0001) with 6.0 F and 6.0 NH per nm²", "note": "0.7 per nm²; no bond to the surface; in r²SCAN+rVV10 its class is unchecked against measurements; in CCSD(T) its class is unchecked against measurements", "CCSD(T)-corrected": -0.39, "RPA+rSE": -0.41, "RPA": -0.34, "r²SCAN+rVV10": -0.44, "rev-vdW-DF2": -0.39, "RPBE-D3": -0.41, "HSE06-D3": -0.42, "ωB97M-V": -0.44}, {"member": "β-Si₃N₄(0001) with 6.0 Si–H and 6.0 NH per nm²", "note": "0.7 per nm²; no bond to the surface; in r²SCAN+rVV10 its class is unchecked against measurements; in CCSD(T) its class is unchecked against measurements", "CCSD(T)-corrected": -0.32, "RPA+rSE": -0.33, "RPA": -0.26, "r²SCAN+rVV10": -0.35, "rev-vdW-DF2": -0.33, "RPBE-D3": -0.36, "HSE06-D3": -0.36, "ωB97M-V": -0.36}, {"member": "β-Si₃N₄(0001) with 6.0 NH₂ and 6.0 NH per nm²", "note": "0.7 per nm²; hydrogen-bonded; in r²SCAN+rVV10 its class is unchecked against measurements; in CCSD(T) its class is unchecked against measurements", "CCSD(T)-corrected": -0.22, "RPA+rSE": -0.26, "RPA": -0.16, "r²SCAN+rVV10": -0.3, "rev-vdW-DF2": -0.24, "RPBE-D3": -0.31, "HSE06-D3": -0.29, "ωB97M-V": -0.27}, {"member": "β-Si₃N₄(0001) with 6.0 OH and 6.0 NH per nm²", "note": "0.7 per nm²; hydrogen-bonded; counted from a metastable form of the clean slab; in r²SCAN+rVV10 its class is unchecked against measurements; in CCSD(T) its class is unchecked against measurements", "CCSD(T)-corrected": -0.59, "RPA+rSE": -0.61, "RPA": -0.52, "r²SCAN+rVV10": -0.67, "rev-vdW-DF2": -0.66, "RPBE-D3": -0.62, "HSE06-D3": -0.67, "ωB97M-V": -0.59}], "agreement": {"margin": 0.05, "all methods": {"on_each_member's_sign": {"agree": 6, "disagree": 0}, "on_each_pair's_order": {"agree": 12, "disagree": 0, "too_close_to_tell": 3}}, "RPA+rSE against CCSD(T)-corrected": {"on_each_member's_sign": {"agree": 6, "disagree": 0}, "on_each_pair's_order": {"agree": 14, "disagree": 0, "too_close_to_tell": 1}, "mean_difference": 0.00833, "mean_absolute_difference_as_percent_of_the_mean_size": 5.0, "mean_absolute_difference_in_changes_between_members_as_percent_of_their_mean_size": 6.6}, "RPA against CCSD(T)-corrected": {"on_each_member's_sign": {"agree": 6, "disagree": 0}, "on_each_pair's_order": {"agree": 14, "disagree": 0, "too_close_to_tell": 1}, "mean_difference": 0.0733, "mean_absolute_difference_as_percent_of_the_mean_size": 9.6, "mean_absolute_difference_in_changes_between_members_as_percent_of_their_mean_size": 5.1}, "r²SCAN+rVV10 against CCSD(T)-corrected": {"on_each_member's_sign": {"agree": 6, "disagree": 0}, "on_each_pair's_order": {"agree": 13, "disagree": 0, "too_close_to_tell": 2}, "mean_difference": -0.0483, "mean_absolute_difference_as_percent_of_the_mean_size": 6.3, "mean_absolute_difference_in_changes_between_members_as_percent_of_their_mean_size": 3.2}, "rev-vdW-DF2 against CCSD(T)-corrected": {"on_each_member's_sign": {"agree": 6, "disagree": 0}, "on_each_pair's_order": {"agree": 14, "disagree": 0, "too_close_to_tell": 1}, "mean_difference": 0.0133, "mean_absolute_difference_as_percent_of_the_mean_size": 6.1, "mean_absolute_difference_in_changes_between_members_as_percent_of_their_mean_size": 8.8}, "RPBE-D3 against CCSD(T)-corrected": {"on_each_member's_sign": {"agree": 6, "disagree": 0}, "on_each_pair's_order": {"agree": 12, "disagree": 0, "too_close_to_tell": 3}, "mean_difference": 0.0283, "mean_absolute_difference_as_percent_of_the_mean_size": 11.6, "mean_absolute_difference_in_changes_between_members_as_percent_of_their_mean_size": 15.6}, "HSE06-D3 against CCSD(T)-corrected": {"on_each_member's_sign": {"agree": 6, "disagree": 0}, "on_each_pair's_order": {"agree": 14, "disagree": 0, "too_close_to_tell": 1}, "mean_difference": -0.0517, "mean_absolute_difference_as_percent_of_the_mean_size": 6.8, "mean_absolute_difference_in_changes_between_members_as_percent_of_their_mean_size": 3.6}, "ωB97M-V against CCSD(T)-corrected": {"on_each_member's_sign": {"agree": 6, "disagree": 0}, "on_each_pair's_order": {"agree": 14, "disagree": 0, "too_close_to_tell": 1}, "mean_difference": -0.025, "mean_absolute_difference_as_percent_of_the_mean_size": 3.7, "mean_absolute_difference_in_changes_between_members_as_percent_of_their_mean_size": 3.2}}}]}